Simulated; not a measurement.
{"material": "Fm-3m Mg₂Si(111) on P-3m1 GeSb₄Te₇(0001)", "family": "junctions of semiconductors and insulators", "design": {"substrate": "GeSb4Te7", "film": "Mg2Si", "fit": 1}, "method": "Our DFT code. r²SCAN+rVV10 with PAW at 480 eV and a dipole correction, on two stoichiometric slabs that meet at one interface, in vacuum. A metal's slab is about 12 Å thick, and another's about 18 to 22 Å, or less in the densest crystals. The learned potential PET-MAD, with D3, thins the strained film, relaxes each slab's far face, and searches the placings of a few stored endings. It moves a magnetic metal, and some other magnets, only as a whole, and those thin as a usual metal does. For up to three pairs of endings, DFT then relaxes up to 6 Å on each side of the interface, with the rest of the film rigid, and the same atoms of each slab alone. The values are those of the pair with the highest work of separation less the cost of its two cuts, which is the potential's less what the bare slabs gain in DFT. Band edges are the unstrained bulk crystals' in HSE06, plus spin–orbit shifts from r²SCAN in VASP where an element is as heavy as Cu (in a magnet, only with Se, Br, Te or I). They are lined up by the atoms' potentials in each slab's middle, and followed to the interface along any field there. Where a metal's carriers enter r²SCAN's own bands, they are read just behind the relaxed atoms. The crystals were relaxed once beforehand in VASP's r²SCAN+rVV10, and PET-MAD ranked their faces.", "check_against_measurements": {"summary": "The valence offsets were compared with published measurements on 103 pairs, whatever face was measured, and the conduction offsets on 40, many of them derived from measured gaps. They were 0.91 and 0.93 eV off (root mean square). Half of the valence offsets were within 0.38 eV, but 19 missed by over 1 eV, and the worst by 3.9 eV. Sorted afterwards, those with a face that is said to be made neutral by a partly filled plane, or with a warning of a field, did no better than predicting no change, and those with a gap of over 6 eV were about 1.2 eV off. The work and the dipole are unchecked. About a fifth of the library was added after this comparison: most of its magnets, ordered alloys and semimetals, every crystal of over 24 atoms, and those with Pr, Nd or a noble gas.", "properties": {"valence offset": {"bar": "missed, with a mean error in a change of 0.92 eV, against a bar of 0.35 and 1.76 for predicting no change", "least_change_taken_as_resolved": "0.95 eV"}, "conduction offset": {"bar": "missed, with a mean error in a change of 0.70 eV, against a bar of 0.35 and 1.42 for predicting no change", "least_change_taken_as_resolved": "0.95 eV"}}}, "known_limit": "Our DFT code often warns that a k-mesh, which is shifted off Γ, lacks the crystal's symmetry. For 107 bulk crystals with that warning, the HSE06 gaps were within 0.1 eV of VASP's. Its effect on the slabs is untested.", "no_result": "The band edges of bulk GeSb₄Te₇ couldn't be calculated, so no DFT was run on the interface. The electrons did not reach self-consistency.", "run_times": ["structure search with the learned potential PET-MAD and D3 (33 atoms): 84 s on 16 vCPUs (AMD EPYC).", "r²SCAN+rVV10 potentials and edges of a bulk crystal in our DFT code, 2 runs (3 to 12 atoms): 5 to 17 s each on 16 vCPUs (AMD EPYC).", "HSE06 band edges of a bulk crystal in our DFT code, 2 runs (3 to 12 atoms): 7 to 36 s each on 16 vCPUs (AMD EPYC).", "a step, with no result: 393 s on 16 vCPUs (AMD EPYC)."]}